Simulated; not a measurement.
{"formula": "CsVSe2S", "space_group": "P-1", "property": "magnetic ground state among collinear orders", "method": {"name": "r²SCAN+rVV10", "program": "dft", "known_error": "On insulators without a U in our tests, it told rightly whether a magnet has a net moment or is an antiferromagnet in 124 of 135, missed measured ordered moments by 0.4 μB on average, and gave an order to 9 of 22 that really have none. Its competing phases and elements may have used any of our builds. Put on one zero, their energies agreed within 0.13 meV per atom in nine of ten, but about one magnetic run in fifty ended in another state."}, "notes": ["The moments are spins alone, and a site's is that within a sphere whose radius is about 0.4 of its atom's shortest bond.", "A label such as Se1 counts that element's sites, in the structure's order.", "Without a U, the gap in r²SCAN+rVV10 of a compound with moments on an open d shell can be several times too narrow."], "caution": "Some of these results are doubtful; see the notes after them.", "values": {"magnetic_order": "antiferromagnetic", "kind_of_order_is_decided_in_this_method": true, "net_moment_μB_per_formula_unit": 0.0, "site_moments_μB": {"V": [0.95, -0.95], "Se1": [0.04, -0.04], "Se2": [0.06, -0.06], "S": [0.05, -0.05]}, "list_of_orders": [{"order": "the ground state's order (spins opposed in none of the V–V pairs at 3.01 Å, none at 3.28 Å, all at 6.30 Å and all at 6.90 Å)", "energy_meV_per_magnetic_atom": -2.3}, {"order": "spins opposed in none of the V–V pairs at 3.01 Å, none at 3.28 Å, all at 6.30 Å and none at 6.90 Å", "energy_meV_per_magnetic_atom": -2.1}, {"order": "parallel spins", "energy_meV_per_magnetic_atom": 0}, {"order": "spins opposed in none of the V–V pairs at 3.01 Å, none at 3.28 Å, none at 6.30 Å and all at 6.90 Å", "energy_meV_per_magnetic_atom": 0.1}, {"order": "spins opposed in all of the V–V pairs at 3.01 Å, none at 3.28 Å, none at 6.30 Å and all at 6.90 Å (0.7 μB on V)", "energy_meV_per_magnetic_atom": 105}]}, "structure": {"cell": {"a": 6.032, "b": 7.453, "c": 8.091, "alpha": 120.45, "beta": 96.03, "gamma": 106.57}, "sites": [["Cs", "2i", 0.2634, 0.2986, 0.1244], ["V", "2i", 0.2175, 0.9395, 0.5022], ["Se", "2i", 0.1894, 0.6709, 0.5983], ["Se", "2i", 0.3699, 0.8861, 0.2346], ["S", "2i", 0.1829, 0.2675, 0.6791]], "relaxed_in": "r²SCAN+rVV10", "starting_structure": "a guess, made by putting other elements into another crystal's structure, and relaxing or resizing it with learned potentials"}, "ground_state": {"method": "r²SCAN+rVV10", "program": "dft", "energy_above_hull_meV_per_atom": 4}, "notes_on_the_results": {"notes": ["By their coarse meshes of k-points, the list's energies can be several meV off.", "Spins are parallel out to 6.03 Å, and opposed in all of the V–V pairs at 6.30 Å and in all at 6.90 Å. The spins form alternating (0 1 −2) layers, 4.0 Å apart.", "This is the lowest state found from 22 collinear starts. The list's distances and energies, per V, are from rougher runs with fewer k-points, on the structure relaxed from parallel spins. With the full k-points, and relaxed only where that promised a gain, this state lies 2.3 meV per V below parallel spins. Relaxing this order promised next to no gain, so its structure is the one to which the parallel start relaxed. The list leaves out further states, from +69 up."]}}